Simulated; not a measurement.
{"formula": "MgNb2O4", "space_group": "Pbcm", "property": "Bader charges", "method": {"name": "r²SCAN, with Bader's analysis of the density", "program": "our DFT code", "known_error": "In our tests on over 100 crystals, our DFT code's and VASP's mean charges of an element differed by 0.01 e in the median, and by about 0.3 e at most, in perchlorates, where our DFT code's match a calculation with all the electrons."}, "notes": ["Sites are numbered by element in the order of the structure's list, and are given only where an element's atoms differ by 0.05 e or more.", "A Bader charge is not an oxidation state: in a salt it's usually smaller, and in an alloy it also counts how the atoms share the space.", "Our own script averages the atoms' charges, and gives any maximum of the density on a bond between two like atoms of a non-metal or metalloid to those atoms.", "The remaining notes are on the crystal's structure and ground state.", "The crystal lies 37 meV per atom above another structure of this formula, one from our own calculations in space group Pnnm.", "The gap in r²SCAN is typically 20 to 30% too narrow, by our tests."], "structure": {"cell": {"a": 4.997, "b": 11.007, "c": 5.773}, "sites": [["Mg", "4d", 0.1876, 0.0034, 0.25], ["Nb", "4c", 0.344, 0.25, 0], ["Nb", "4d", 0.1603, 0.7443, 0.25], ["O", "4d", 0.477, 0.866, 0.25], ["O", "4d", 0.4948, 0.1298, 0.25], ["O", "8e", 0.0082, 0.1267, 0.5032]], "relaxed_in": "r²SCAN", "starting_structure": "a guess, made by putting other elements into another crystal's structure, and relaxing or resizing it with learned potentials"}, "values": {"mean_charges_e": {"Mg": 1.78, "Nb": 1.79, "O": -1.34}, "charges_of_unlike_sites_e": {"Nb1": 1.82, "Nb2": 1.76, "O1": -1.29, "O2": -1.31, "O3": -1.38}, "mean_basin_volumes_Å3": {"Mg": 5.2, "Nb": 11.1, "O": 13.0}}, "ground_state": {"method": "r²SCAN", "program": "our DFT code", "energy_above_hull_meV_per_atom": 37, "magnetic_order": "none"}, "run_times": {"this_property": ["Our DFT code, r²SCAN single point with Bader charges (28 atoms, 120 k-points): 13 s on 16 vCPUs (AMD EPYC)."]}}